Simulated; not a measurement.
{"series": "Adsorption of the hydrides of group 15 on fluorinated bixbyite Y₂O₃(111), with 3.1 bridging F per nm²", "what_changes": "the element", "about": "These values are gathered from the members' own records, and the series may have further members that aren't given here. A pair of members is compared in the methods that have both. The methods disagree on it if two put it in opposite orders, each by more than any stated margin, and it's otherwise too close to tell if one is within that margin. Signs are counted likewise. A percentage is null where the mean size is within the margin. Agreement between methods doesn't show that they're right.", "quantities": [{"quantity": "adsorption energy, in eV", "methods_and_checks": ["Plane-wave PAW DFT, with one adsorbate in a periodic slab's cell. A learned potential proposed the poses, r²SCAN+rVV10 relaxed the best, and the other functionals took its lowest structure, which they relaxed again on metals and left as it was elsewhere, so another form may be lower in them. Each value is for the lowest structure found in which the adsorbate stays whole, counted from the clean slab and the free adsorbate, and is negative for binding. A member that reacted in every start, or in effect in its lowest structure, is missing. Reactions weren't searched for and no barrier was calculated, so a member with no remark on a lower product may be only metastable too. Members can also differ in their cell, as each one's coverage shows, and unlike surfaces in their slab's thickness and in how fully they're ended."], "members": [{"member": "NH3", "note": "0.5 per nm²; N bonded to the surface's Y at 2.54 Å, hydrogen-bonded; its class is unchecked against measurements", "r²SCAN+rVV10": -1.03, "rev-vdW-DF2": -0.97, "RPBE-D3": -0.96, "HSE06-D3": -1.09, "ωB97M-V": -1.03}, {"member": "PH3", "note": "0.5 per nm²; P bonded to the surface's Y at 3.08 Å; its class is unchecked against measurements", "r²SCAN+rVV10": -0.58, "rev-vdW-DF2": -0.53, "RPBE-D3": -0.55, "HSE06-D3": -0.72, "ωB97M-V": -0.58}, {"member": "AsH3", "note": "0.5 per nm²; As bonded to the surface's Y at 3.18 Å; its class is unchecked against measurements", "r²SCAN+rVV10": -0.51, "rev-vdW-DF2": -0.44, "RPBE-D3": -0.5, "HSE06-D3": -0.68, "ωB97M-V": -0.53}], "agreement": {"margin": 0.05, "all methods": {"on_each_member's_sign": {"agree": 3, "disagree": 0}, "on_each_pair's_order": {"agree": 2, "disagree": 0, "too_close_to_tell": 1}}, "rev-vdW-DF2 against r²SCAN+rVV10": {"on_each_member's_sign": {"agree": 3, "disagree": 0}, "on_each_pair's_order": {"agree": 3, "disagree": 0}, "mean_difference": 0.06, "mean_absolute_difference_as_percent_of_the_mean_size": 8.5, "mean_absolute_difference_in_changes_between_members_as_percent_of_their_mean_size": 3.8}, "RPBE-D3 against r²SCAN+rVV10": {"on_each_member's_sign": {"agree": 3, "disagree": 0}, "on_each_pair's_order": {"agree": 2, "disagree": 0, "too_close_to_tell": 1}, "mean_difference": 0.0367, "mean_absolute_difference_as_percent_of_the_mean_size": 5.2, "mean_absolute_difference_in_changes_between_members_as_percent_of_their_mean_size": 11.5}, "HSE06-D3 against r²SCAN+rVV10": {"on_each_member's_sign": {"agree": 3, "disagree": 0}, "on_each_pair's_order": {"agree": 2, "disagree": 0, "too_close_to_tell": 1}, "mean_difference": -0.123, "mean_absolute_difference_as_percent_of_the_mean_size": 17.5, "mean_absolute_difference_in_changes_between_members_as_percent_of_their_mean_size": 21.2}, "ωB97M-V against r²SCAN+rVV10": {"on_each_member's_sign": {"agree": 3, "disagree": 0}, "on_each_pair's_order": {"agree": 2, "disagree": 0, "too_close_to_tell": 1}, "mean_difference": -0.00667, "mean_absolute_difference_as_percent_of_the_mean_size": 0.9, "mean_absolute_difference_in_changes_between_members_as_percent_of_their_mean_size": 3.8}}}]}